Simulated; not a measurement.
{"series": "Paramagnetic Sr on a cation's site, where that cation's formal charge and the defect's charge add to +3, with S = 1/2", "what_changes": "the host or the site, and with them perhaps the atom that holds the spin", "about": "These values are gathered from the members' own records, and the series may have further members that aren't given here. A pair of members is compared in the methods that have both. The methods disagree on it if two put it in opposite orders, each by more than any stated margin, and it's otherwise too close to tell if one is within that margin. Signs are counted likewise. A percentage is null where the mean size is within the margin. Agreement between methods doesn't show that they're right.", "quantities": [{"quantity": "the isotropic hyperfine coupling of ⁸⁷Sr, in MHz", "methods_and_checks": ["These are calculated by DFT in VASP, in HSE06, a dielectric-dependent PBE0, r²SCAN and PBEsol, all at HSE06's static structure, with no spin–orbit coupling. Even in the hybrids, a small isotropic part can be off by tens of per cent or more for that reason, as each record's tests on radicals show. Each cell has one k-point. For the same spin density a coupling goes as 1/S. Against measured couplings, HSE06's median error in size was 7% for nuclei other than transition-metal guests' own, which passed our check, and 39% for those, which missed it: d³ and d⁵ ions were too small, and the d⁷ and d⁸ ions of Co, Ni and Cu too large."], "members": [{"member": "Sr_Al(0) in wurtzite AlN", "note": "In PBEsol this coupling differs between the one k-point and a mesh by 19% of the larger.", "HSE06": -9.06, "DD-PBE0": -8.09, "r²SCAN": -0.07, "PBEsol": 17.3}, {"member": "Sr_Ga(0) in wurtzite GaN", "HSE06": -9.18, "DD-PBE0": 0.31, "r²SCAN": 1.91, "PBEsol": 16.9}, {"member": "Sr_Ga(0) in β-Ga₂O₃", "note": "on site 2 of Ga's 2 kinds (6 O at a mean 2.00 Å in the crystal); perhaps not the lowest state", "HSE06": -4.93, "DD-PBE0": -5.43, "r²SCAN": -3.74, "PBEsol": 1.58}, {"member": "Sr_Hf(-1) in Hf₀.₅Zr₀.₅O₂ in hafnia's polar orthorhombic form, with Hf and Zr in alternate (001) planes", "note": "a small coupling of Zr is rough; never the lowest charge", "HSE06": -18.9, "DD-PBE0": -18.5, "PBEsol": -13.9}, {"member": "Sr_Hf(-1) in monoclinic HfO₂", "note": "never the lowest charge", "HSE06": -16.9, "DD-PBE0": -16.8, "PBEsol": -13.0}, {"member": "Sr_Hf(-1) in polar orthorhombic HfO₂", "note": "its own record has a further note; never the lowest charge", "HSE06": -19.1, "DD-PBE0": -18.7, "PBEsol": -13.8}, {"member": "Sr_La(0) in hexagonal La₂O₃", "note": "perhaps not the lowest state", "HSE06": 3.73, "DD-PBE0": 3.94, "r²SCAN": 4.96, "PBEsol": 3.01}, {"member": "Sr_Zr(-1) in monoclinic ZrO₂", "note": "a small coupling of Zr is rough; never the lowest charge", "HSE06": -16.7, "DD-PBE0": -16.5, "PBEsol": -13.6}]}, {"quantity": "the net spin in the space that is nearer to the guest than to any other atom, in electrons", "methods_and_checks": ["These are calculated by DFT in VASP, in HSE06, a dielectric-dependent PBE0, r²SCAN and PBEsol, all at HSE06's static structure, with no spin–orbit coupling. Even in the hybrids, a small isotropic part can be off by tens of per cent or more for that reason, as each record's tests on radicals show. Each cell has one k-point. For the same spin density a coupling goes as 1/S. Against measured couplings, HSE06's median error in size was 7% for nuclei other than transition-metal guests' own, which passed our check, and 39% for those, which missed it: d³ and d⁵ ions were too small, and the d⁷ and d⁸ ions of Co, Ni and Cu too large."], "members": [{"member": "Sr_Al(0) in wurtzite AlN", "HSE06": 0.054, "DD-PBE0": 0.054, "r²SCAN": 0.054, "PBEsol": 0.056}, {"member": "Sr_Ga(0) in wurtzite GaN", "HSE06": 0.047, "DD-PBE0": 0.046, "r²SCAN": 0.045, "PBEsol": 0.045}, {"member": "Sr_Ga(0) in β-Ga₂O₃", "note": "on site 2 of Ga's 2 kinds (6 O at a mean 2.00 Å in the crystal); perhaps not the lowest state", "HSE06": 0.012, "DD-PBE0": 0.012, "r²SCAN": 0.011, "PBEsol": 0.013}, {"member": "Sr_Hf(-1) in Hf₀.₅Zr₀.₅O₂ in hafnia's polar orthorhombic form, with Hf and Zr in alternate (001) planes", "note": "a small coupling of Zr is rough; never the lowest charge", "HSE06": 0.021, "DD-PBE0": 0.021, "r²SCAN": 0.021, "PBEsol": 0.021}, {"member": "Sr_Hf(-1) in monoclinic HfO₂", "note": "never the lowest charge", "HSE06": 0.018, "DD-PBE0": 0.018, "r²SCAN": 0.017, "PBEsol": 0.018}, {"member": "Sr_Hf(-1) in polar orthorhombic HfO₂", "note": "its own record has a further note; never the lowest charge", "HSE06": 0.022, "DD-PBE0": 0.022, "r²SCAN": 0.021, "PBEsol": 0.021}, {"member": "Sr_La(0) in hexagonal La₂O₃", "note": "perhaps not the lowest state", "HSE06": 0.0, "DD-PBE0": 0.0, "r²SCAN": -0.002, "PBEsol": -0.002}, {"member": "Sr_Zr(-1) in monoclinic ZrO₂", "note": "a small coupling of Zr is rough; never the lowest charge", "HSE06": 0.017, "DD-PBE0": 0.017, "r²SCAN": 0.017, "PBEsol": 0.018}], "agreement": {"margin": 0.02, "all methods": {"on_each_member's_sign": {"agree": 4, "disagree": 0, "too_close_to_tell": 4}, "on_each_pair's_order": {"agree": 14, "disagree": 0, "too_close_to_tell": 14}}, "DD-PBE0 against HSE06": {"on_each_member's_sign": {"agree": 4, "disagree": 0, "too_close_to_tell": 4}, "on_each_pair's_order": {"agree": 14, "disagree": 0, "too_close_to_tell": 14}, "mean_difference": -0.000125, "mean_absolute_difference_as_percent_of_the_mean_size": 0.5, "mean_absolute_difference_in_changes_between_members_as_percent_of_their_mean_size": 1.2}, "r²SCAN against HSE06": {"on_each_member's_sign": {"agree": 4, "disagree": 0, "too_close_to_tell": 4}, "on_each_pair's_order": {"agree": 14, "disagree": 0, "too_close_to_tell": 14}, "mean_difference": -0.000875, "mean_absolute_difference_as_percent_of_the_mean_size": 3.7, "mean_absolute_difference_in_changes_between_members_as_percent_of_their_mean_size": 4.7}, "PBEsol against HSE06": {"on_each_member's_sign": {"agree": 4, "disagree": 0, "too_close_to_tell": 4}, "on_each_pair's_order": {"agree": 14, "disagree": 0, "too_close_to_tell": 14}, "mean_difference": -0.000125, "mean_absolute_difference_as_percent_of_the_mean_size": 4.7, "mean_absolute_difference_in_changes_between_members_as_percent_of_their_mean_size": 8.6}}}]}